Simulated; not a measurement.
{"series": "Au clusters on Si(100)-(2×1), with one H on each dimer atom", "what_changes": "the number of atoms", "about": "These values are gathered from the members' own records, and the series may have further members that aren't given here. A pair of members is compared in the methods that have both. The methods disagree on it if two put it in opposite orders, each by more than any stated margin, and it's otherwise too close to tell if one is within that margin. Signs are counted likewise. A percentage is null where the mean size is within the margin. Agreement between methods doesn't show that they're right.", "quantities": [{"quantity": "energy per atom over the bulk metal, in eV", "methods_and_checks": ["Slab DFT in our DFT code, on the lowest flat and heaped clusters that a search with learned potentials and DFT found. Each semilocal method relaxed those, and any hybrid's or VASP's values are single points. A positive binding is a gain. One that breaks or much stretches a bond of the slab counts as reacted, and is used only where no other was found, or where most clusters react. A cluster is heaped if an atom sits on top of others, or stands over 1.2 Å above one and clearly further from the slab, so an upright one counts. Any other is called flat, and can be tilted, puckered or even three-dimensional. Either may be a saddle. This method missed our own marks against measurements. In r²SCAN+rVV10, dimers' binding on metals had a median error of 47% (0.09 eV; always guessing the measured median gives 34%), too strong in 6 of 14, with the right sign in 10 of 11 changes over 0.1 eV. Lone atoms' binding, nearly all on metals, had a median error of 26% (0.53 eV; always guessing the measured median gives 15%), too strong in 21 of 26, with the right sign in 48 of 62 changes over 0.1 eV. Whether the flat cluster of six is the lower gave the observed wetting in 50 of 59 pairs, and wrongly said 'wets' in 9 and 'does not wet' in 0, while guessing that metals alone are wetted gets 50. No nitride, silica or passivated face was among these. The search can miss a form's lowest cluster, and the slab, its mesh or a sheet's cell can be too small. A search of twice the effort from another seed, on 25 random pairs whose surface mostly stays intact, ended over 0.1 eV lower for 8 of 129 structures and as much higher for 1 (by at most 1.2 eV, or 11% of that one's binding against free atoms). It found 6 forms that the first hadn't, and missed 3. With a denser mesh (and a metal one layer thicker) or a wider sheet, the binding per atom of 12 clusters of four against free atoms moved by at most 0.09 eV (2%). Heaped less flat moved by at most 0.11 eV (10% of its mean size), but for one case whose new search missed the lowest heap, by 2.0 eV."], "members": [{"member": "2 atoms", "note": "The surface reacts, and a lower structure may well have been missed.", "r²SCAN+rVV10": 1.04, "PBEsol": 0.84, "rev-vdW-DF2": 0.86}, {"member": "3 atoms", "note": "The surface reacts, and a lower structure may well have been missed.", "r²SCAN+rVV10": 0.97, "PBEsol": 0.82, "rev-vdW-DF2": 0.81}], "agreement": {"margin": 0.04, "all methods": {"on_each_member's_sign": {"agree": 2, "disagree": 0}, "on_each_pair's_order": {"agree": 0, "disagree": 0, "too_close_to_tell": 1}}, "PBEsol against r²SCAN+rVV10": {"on_each_member's_sign": {"agree": 2, "disagree": 0}, "on_each_pair's_order": {"agree": 0, "disagree": 0, "too_close_to_tell": 1}, "mean_difference": -0.175, "mean_absolute_difference_as_percent_of_the_mean_size": 17.4, "mean_absolute_difference_in_changes_between_members_as_percent_of_their_mean_size": 71.4}, "rev-vdW-DF2 against r²SCAN+rVV10": {"on_each_member's_sign": {"agree": 2, "disagree": 0}, "on_each_pair's_order": {"agree": 1, "disagree": 0}, "mean_difference": -0.17, "mean_absolute_difference_as_percent_of_the_mean_size": 16.9, "mean_absolute_difference_in_changes_between_members_as_percent_of_their_mean_size": 28.6}}}]}